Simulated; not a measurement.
{"formula": "La2Tc2O9", "space_group": "P-1", "property": "effective masses", "method": {"name": "r²SCAN without spin–orbit coupling or phonons, as the bare bands' conductivity masses, averaged over each edge's carriers at 300 K", "program": "The DFT code and BoltzTraP2 26.3.1"}, "notes": ["A carrier's mass is the harmonic mean over directions.", "The distance to the next band is the least at one k-point, among the states within 0.1 eV of the edge.", "The moments are held in their order, which a real crystal may have lost at 300 K. Another order, even of nearly the same energy, can halve or double a heavy mass.", "Values are capped at 50 mₑ. A heavier mass is only rough, and the interpolation's noise can make it far too light.", "The remaining notes are on the crystal's structure and ground state.", "r²SCAN can choose the wrong magnetic order, or give one to a crystal that really has none."], "caution": "Some of these results are doubtful; see the notes after them.", "values": {"electron_mass_mₑ": 8.6, "electron_masses_by_direction_mₑ": {"at 14° from a": 5.9, "at 9° from [011]": 8.2, "at 15° from [01−1]": 17}, "electron_density_of_states_mass_mₑ": 5.7, "effective_density_of_conduction_states_at_300_K_per_cm3": 3.4e+20, "distance_to_the_next_conduction_band_of_its_spin_eV": 0.03, "hole_mass_mₑ": 6.7, "hole_masses_by_direction_mₑ": {"at 5° from b": 2.4, "along a": 29, "normal to the ab plane": "over 50"}, "hole_density_of_states_mass_mₑ": 10, "effective_density_of_valence_states_at_300_K_per_cm3": 8.2e+20, "distance_to_the_next_valence_band_of_its_spin_eV": 0.0}, "structure": {"cell": {"a": 6.993, "b": 7.294, "c": 7.213, "alpha": 72.15, "beta": 83.97, "gamma": 84.84}, "sites": [["La", "2i", 0.1212, 0.4147, 0.2581], ["La", "2i", 0.3523, 0.8392, 0.7367], ["Tc", "2i", 0.2207, 0.9357, 0.275], ["Tc", "2i", 0.3463, 0.3493, 0.7999], ["O", "2i", 0.0035, 0.0847, 0.238], ["O", "2i", 0.1559, 0.7447, 0.4841], ["O", "2i", 0.1547, 0.3576, 0.6517], ["O", "2i", 0.1818, 0.5458, 0.9017], ["O", "2i", 0.2345, 0.8347, 0.0828], ["O", "2i", 0.307, 0.0897, 0.414], ["O", "2i", 0.3479, 0.2056, 0.0543], ["O", "2i", 0.4707, 0.4734, 0.2787], ["O", "2i", 0.4914, 0.1536, 0.7103]], "relaxed_in": "r²SCAN", "starting_structure": "a guess, made by putting other elements into another crystal's structure, and relaxing or resizing it with learned potentials"}, "ground_state": {"method": "r²SCAN", "program": "dft", "energy_above_hull_meV_per_atom": 0, "magnetic_order": "antiferromagnetic"}, "notes_on_the_results": {"notes": ["Holes: 2.43 mₑ at 5° from b, 28.6 along a and 1000 normal to the ab plane, with a harmonic mean of 6.72. Their density-of-states mass, with all bands and valleys, is 10.2 mₑ. At the edge's own wavevector, the next band of its spin lies 0.02 eV lower. Among the states within 0.1 eV of the edge, that vertical distance falls to zero.", "HSE06 puts a band edge in another valley, so the masses may differ from these.", "The gap of these bands, 0.26 eV, is well under HSE06's, 1.01, but HSE06 can overstate the gaps of such compounds, so either may be the nearer.", "The real crystal may be a metal, without these band edges.", "The magnetic cell is twice as large as the crystal's primitive cell. That folds the bands, so the next band can be the same one, brought from another wavevector.", "The remaining notes are on the crystal's structure and ground state.", "Without a U, the gap in r²SCAN of a compound with moments on an open d shell can be several times too narrow."], "on_the_method": {"known_error": "We have no test on magnets or on bands as narrow as its electrons' and holes', whose masses depend strongly on the functional, and whose real carriers often hop as small polarons."}}, "run_times": {"this_property": ["r²SCAN single point with band energies, 5 runs (52 atoms, 60 k-points, spin-polarised): from 48 s (bands at 1 k-point) to 7.6 min (bands at 320 k-points) on 16 vCPUs (Intel Xeon), summing to 25 min.", "BoltzTraP2, band interpolation and Boltzmann transport (52 atoms, 22 bands, 300 irreducible k-points): 6 s on 4 vCPUs (AMD EPYC).", "Together these used 6.6 vCPU-hours."]}}